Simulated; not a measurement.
{"subject": "Diffusion of S in place of Ir, with one Ir vacancy, along the Σ5 (310)[001] symmetric tilt boundary of IrAl (CsCl type)", "series": ["Vacancies, alone or with a guest, diffusing along the Σ5 (310)[001] symmetric tilt boundary of IrAl (CsCl type), in which the moving element changes", "Diffusion of S in place of Ir, with one Ir vacancy, along grain boundaries of IrAl (CsCl type), in which the boundary changes"], "method": "Plane-wave PAW r²SCAN, at a cutoff of 570 eV, with no spin–orbit coupling, zero-point energy, tunnelling or entropy. The periodic cell has 156 sites and one defect, 9.0 Å from its images. Its size is fixed, as are the atoms at its second boundary, 12.8 Å away. The perfect crystal's cell has 128 sites, and meshes that are about as dense. The perfect crystal's lowest form was also relaxed in r²SCAN in a cell of 432 sites. That changes its lowest energy by -0.46 eV in r²SCAN, and the segregation energies count from there. PBEsol and RPBE take r²SCAN's change. The perfect crystal's barriers are still the smaller cell's. A learned potential proposed the defect's forms and the hops between them, some of several atoms at once, within about 4.5 Å of the boundary. An optimiser of ours then relaxed on r²SCAN's forces the forms that might be lowest, and the forms and saddles of the lowest routes, aiming at 0.03 eV/Å, on 4 k-points and with a Gaussian smearing of 0.25 eV. Those runs had no spin. It passed by those of the host's hops that the potential, corrected by the case's DFT results, put about 0.3 eV or more under their route's top. Hops in which atoms pass from site to site in a ring round the cell, or that take an antisite about half its width from the rest of the defect, were left out. Each relaxed hop was traced from end to end, in steps that move no atom by more than about 1 Å, so a short one may have no points but its ends and its top. No frequencies were calculated. Each energy is a single point on 26 k-points, with a search for lower electronic states, extrapolated from a smearing of 0.15 eV. There the program solves a few k-points and interpolates to the rest, and the search's trials take a coarser mesh. The other methods are such single points on r²SCAN's deciding structures, on 26 k-points, scaled to their own volume of IrAl: PBEsol (330 eV, lengths × 0.9984) and RPBE (330 eV, lengths × 1.0128). Lengths, charges and moments are r²SCAN's. A route is a chain of hops that carries S on without end, at least partly along the named direction, and its migration barrier is its highest point over that defect's lowest form. A guest and its vacancy or extra atom travel together, within about half the cell's width, so routes on which they part are left out. Of the host's atoms only Ir was sent from site to site, so forms and routes with antisites weren't sought, though any that turned up count. They could raise or lower the barrier. Each migration barrier counts from the lowest state in its own cell, so where the boundary binds the mover it can have a higher one than the crystal and still carry more.", "known_errors": "In random cases without a gap, a second search, twice as hard and on another potential, changed the easiest direction's value by 0.03 eV on average (2% of the mean value), and by over 0.1 eV in 4 of 32, and the other direction's by 0.02 eV on average (1% of the mean value), and by over 0.1 eV in 3 of 32. In tests, mostly of metals' grain boundaries, a new search in a cell of about twice the area changed the easiest direction's value by 0.15 eV on average (8% of the mean value), and by over 0.1 eV in 7 of 12, and the other direction's by 0.13 eV on average (6% of the mean value), and by over 0.1 eV in 3 of 11. One ordered boundary or interface at 0 K isn't a real one, which is more disordered and has many routes. Perfect IrAl is barely stable against vacancies, and in r²SCAN slightly unstable. ", "lab_check": "Too few measurements could be compared to pass or fail our migration barriers in conducting compounds. The mean error of r²SCAN was 1.56 eV for 3 loosely measured activation energies of guests in films of TiN (205% of their size, with all of ours too high). Such measurements disagree widely, and a film may have open gaps between its grains.", "clean_boundary": {"method": "r²SCAN", "crystal": "CsCl type", "sigma": 5, "disorientation_deg": 36.87, "energy_J_m2": 1.369, "excess_volume_A": 0.5, "work_of_separation_J_m2": 3.67, "roomiest_hole_radius_A": 2.25, "roomiest_hole_radius_in_the_bulk_A": 1.67, "repeat_in_coincidence_cells": 1, "found_by": "A search of 1,011 trials on interatomic potentials, ranked by the learned PET-MAD, varied the grains' slide, the boundary's number of atoms and its repeat, at the crystal's composition. r²SCAN relaxed the lowest candidates, and this is the lowest of those that ended soundly, or the simplest that ties with it."}, "doubts": ["At the boundary a lone Ir vacancy's lowest route passes through antisites in r²SCAN. Those weren't sought systematically beside the guest, so the guest's barrier may be too high, and its values don't compare with that vacancy's.", "Some of these results are doubtful; see the notes after them."], "in_the_perfect_crystal": [{"defect": "S in place of Ir, with one Ir vacancy", "searched": {"PET-MAD": {"starts": 22, "forms": 12, "paths": 216}, "r²SCAN": {"forms": 4, "paths": 3, "further_tops_looked_at": 9}}, "forms": [{"form": "A", "S": {"neighbours_A": {"Al": [2.28, 2.28, 2.29, 2.29]}, "next_atom_beyond_those_A": 2.95, "Voronoi_volume_A3": 14.2, "from_the_nearest_Ir_site_A": 0.73, "Bader_charge_e": -1.83}, "emptiest_Ir_site_before_it_was_emptied": {"neighbours_A": {"Al": [2.59, 2.59, 2.59, 2.59, 2.59, 2.59, 2.59, 2.59], "Ir": [2.99, 2.99, 2.99, 2.99, 2.99, 2.99]}, "next_atom_beyond_those_A": 4.23, "Voronoi_volume_A3": 13.4}, "nearest_atom_to_that_site_now_A": 2.27, "S_to_that_A": 2.27, "over_the_lowest_form_eV": {"r²SCAN": 0.0}}, {"form": "B", "S": {"neighbours_A": {"Al": [2.27, 2.49, 2.54, 2.54, 2.93, 2.93, 2.97], "Ir": [2.59, 2.59, 2.66]}, "next_atom_beyond_those_A": 3.34, "Voronoi_volume_A3": 13.9, "from_the_nearest_Ir_site_A": 0.89, "Bader_charge_e": -1.27}, "emptiest_Ir_site_before_it_was_emptied": {"neighbours_A": {"Al": [2.59, 2.59, 2.59, 2.59, 2.59, 2.59, 2.59, 2.59], "Ir": [2.99, 2.99, 2.99, 2.99, 2.99, 2.99]}, "next_atom_beyond_those_A": 4.23, "Voronoi_volume_A3": 13.4}, "nearest_atom_to_that_site_now_A": 2.03, "S_to_that_A": 4.3, "over_the_lowest_form_eV": {"r²SCAN": 0.32}}, {"form": "C", "S": {"neighbours_A": {"Al": [2.26, 2.3, 2.6, 2.65, 2.73, 2.76], "Ir": [2.49, 2.57]}, "next_atom_beyond_those_A": 3.06, "Voronoi_volume_A3": 13.5, "from_the_nearest_Ir_site_A": 0.72, "Bader_charge_e": -1.39}, "emptiest_Ir_site_before_it_was_emptied": {"neighbours_A": {"Al": [2.59, 2.59, 2.59, 2.59, 2.59, 2.59, 2.59, 2.59], "Ir": [2.99, 2.99, 2.99, 2.99, 2.99, 2.99]}, "next_atom_beyond_those_A": 4.23, "Voronoi_volume_A3": 13.4}, "nearest_atom_to_that_site_now_A": 2.19, "S_to_that_A": 3.93, "over_the_lowest_form_eV": {"r²SCAN": 0.61}}], "main_hops": [{"hop": 1, "between_forms": ["C", "B"], "atoms_that_move_A": [["Ir", 3.05], ["S", 1.17]], "S_at_the_top": {"neighbours_A": {"Al": [2.2, 2.21, 2.35, 2.71, 2.74], "Ir": [2.5, 2.51]}, "next_atom_beyond_those_A": 2.82, "Voronoi_volume_A3": 12.6, "Bader_charge_e": -1.56}, "top_over_its_two_ends_eV": {"r²SCAN": [4.05, 4.33]}, "top_over_the_lowest_form_eV": {"r²SCAN": 4.65}}], "lowest_route_in_any_direction": {"hops_in_a_repeat": 6, "repeat_A": 4.23, "highest_hop": 1, "migration_barrier_eV": {"r²SCAN": 4.65, "PBEsol": 4.36, "RPBE": 4.12}}}], "at_the_boundary": [{"defect": "S in place of Ir, with one Ir vacancy", "searched": {"PET-MAD": {"starts": 91, "forms": 124, "paths": 649}, "r²SCAN": {"forms": 37, "paths": 30, "further_tops_looked_at": 15}}, "forms": [{"form": "A", "S": {"height_A": 0.62, "neighbours_A": {"Al": [2.3, 2.34, 2.51], "Ir": [2.33, 2.33]}, "next_atom_beyond_those_A": 3.23, "Voronoi_volume_A3": 16.4, "from_the_nearest_Ir_site_A": 1.64, "Bader_charge_e": -1.26}, "emptiest_Ir_site_before_it_was_emptied": {"height_A": 1.29, "neighbours_A": {"Al": [2.49, 2.49, 2.53, 2.53, 2.71, 2.71], "Ir": [2.58, 2.9, 2.95, 2.99, 2.99]}, "next_atom_beyond_those_A": 3.3, "Voronoi_volume_A3": 14.6}, "nearest_atom_to_that_site_now_A": 1.65, "S_to_that_A": 1.65, "over_the_lowest_form_eV": {"r²SCAN": 0.0}}, {"form": "B", "S": {"height_A": 0.79, "neighbours_A": {"Al": [2.26, 2.52, 2.78], "Ir": [2.28, 2.4, 2.68]}, "next_atom_beyond_those_A": 2.88, "Voronoi_volume_A3": 15.2, "from_the_nearest_Ir_site_A": 0.98, "Bader_charge_e": -1.06}, "emptiest_Ir_site_before_it_was_emptied": {"height_A": 1.29, "neighbours_A": {"Al": [2.49, 2.49, 2.53, 2.53, 2.71, 2.71], "Ir": [2.58, 2.9, 2.95, 2.99, 2.99]}, "next_atom_beyond_those_A": 3.3, "Voronoi_volume_A3": 14.6}, "nearest_atom_to_that_site_now_A": 2.33, "S_to_that_A": 3.12, "over_the_lowest_form_eV": {"r²SCAN": 1.19}}, {"form": "C", "S": {"height_A": 3.06, "neighbours_A": {"Al": [2.22, 2.24, 2.42], "Ir": [2.5]}, "next_atom_beyond_those_A": 2.86, "Voronoi_volume_A3": 15.6, "from_the_nearest_Ir_site_A": 1.08, "Bader_charge_e": -1.63}, "emptiest_Ir_site_before_it_was_emptied": {"height_A": 3.08, "neighbours_A": {"Al": [2.52, 2.52, 2.59, 2.59, 2.64, 2.64, 2.66, 2.66], "Ir": [2.93, 2.99, 2.99, 3.0, 3.03, 3.18]}, "next_atom_beyond_those_A": 4.19, "Voronoi_volume_A3": 13.6}, "nearest_atom_to_that_site_now_A": 2.26, "S_to_that_A": 2.28, "over_the_lowest_form_eV": {"r²SCAN": 1.82}}, {"form": "D", "S": {"height_A": 2.69, "neighbours_A": {"Ir": [2.36, 2.41], "Al": [2.4, 2.45, 2.51, 2.76]}, "next_atom_beyond_those_A": 3.09, "Voronoi_volume_A3": 15.2, "from_the_nearest_Ir_site_A": 1.57, "Bader_charge_e": -1.13}, "emptiest_Ir_site_before_it_was_emptied": {"height_A": 2.09, "neighbours_A": {"Al": [2.55, 2.55, 2.58, 2.58, 2.63, 2.63, 2.73, 2.73], "Ir": [2.9, 2.99, 2.99, 3.03, 3.06]}, "next_atom_beyond_those_A": 4.17, "Voronoi_volume_A3": 14.1}, "nearest_atom_to_that_site_now_A": 2.43, "S_to_that_A": 4.63, "host_atoms_well_off_their_sites": 1, "over_the_lowest_form_eV": {"r²SCAN": 2.12}}, {"form": "E", "S": {"height_A": 0.1, "neighbours_A": {"Ir": [2.24, 2.51, 2.69, 2.78], "Al": [2.42, 2.55, 2.85]}, "next_atom_beyond_those_A": 3.1, "Voronoi_volume_A3": 15.6, "from_the_nearest_Ir_site_A": 1.59, "Bader_charge_e": -0.91}, "emptiest_Ir_site_before_it_was_emptied": {"height_A": 1.29, "neighbours_A": {"Al": [2.49, 2.49, 2.53, 2.53, 2.71, 2.71], "Ir": [2.58, 2.9, 2.95, 2.99, 2.99]}, "next_atom_beyond_those_A": 3.3, "Voronoi_volume_A3": 14.6}, "nearest_atom_to_that_site_now_A": 2.14, "S_to_that_A": 3.97, "host_atoms_well_off_their_sites": 1, "over_the_lowest_form_eV": {"r²SCAN": 2.42}}], "main_hops": [{"hop": 1, "between_forms": ["E", "one that isn't listed"], "atoms_that_move_A": [["Ir", 2.14], ["S", 1.66]], "S_at_the_top": {"height_A": 0.18, "neighbours_A": {"Ir": [2.23, 2.49, 2.84], "Al": [2.42, 2.67]}, "next_atom_beyond_those_A": 2.95, "Voronoi_volume_A3": 16.5, "Bader_charge_e": -0.88}, "top_over_the_lowest_form_eV": {"r²SCAN": 2.48}}, {"hop": 2, "between_forms": ["B", "E"], "atoms_that_move_A": [["S", 2.08], ["Ir", 1.2]], "S_at_the_top": {"height_A": 0.01, "neighbours_A": {"Ir": [2.24, 2.46, 2.59, 2.61], "Al": [2.4, 2.45]}, "next_atom_beyond_those_A": 3.0, "Voronoi_volume_A3": 15.0, "Bader_charge_e": -0.94}, "top_over_its_two_ends_eV": {"r²SCAN": [1.38, 0.15]}, "top_over_the_lowest_form_eV": {"r²SCAN": 2.57}}, {"hop": 3, "between_forms": ["D", "C"], "atoms_that_move_A": [["Ir", 3.17], ["S", 1.42]], "S_at_the_top": {"height_A": 3.01, "neighbours_A": {"Al": [2.24, 2.24, 2.52], "Ir": [2.28, 2.55]}, "next_atom_beyond_those_A": 2.83, "Voronoi_volume_A3": 14.7, "Bader_charge_e": -1.37}, "top_over_its_two_ends_eV": {"r²SCAN": [3.13, 3.44]}, "top_over_the_lowest_form_eV": {"r²SCAN": 5.25}}], "lowest_route_along_[001]": {"hops_in_a_repeat": 7, "repeat_A": {"[001]": 2.99, "[1-30]": 0.0}, "highest_hop": 2, "migration_barrier_eV": {"r²SCAN": 2.57, "PBEsol": 2.36, "RPBE": 2.23}}, "lowest_route_along_[1-30]": {"hops_in_a_repeat": 26, "repeat_A": {"[001]": 0.0, "[1-30]": 9.47}, "highest_hop": 3, "migration_barrier_eV": {"r²SCAN": 5.25, "PBEsol": 5.1, "RPBE": 4.66}}}], "result": {"in the perfect crystal": {"migration_barrier_eV": {"r²SCAN": 4.65, "PBEsol": 4.36, "RPBE": 4.12}}, "along [001]": {"migration_barrier_eV": {"r²SCAN": 2.57, "PBEsol": 2.36, "RPBE": 2.23}}, "along [1-30]": {"migration_barrier_eV": {"r²SCAN": 5.25, "PBEsol": 5.1, "RPBE": 4.66}}, "segregation_energy_eV_negative_if_bound": {"r²SCAN": -1.39, "PBEsol": -1.29, "RPBE": -1.11}, "easiest_top_over_the_lowest_state_in_the_perfect_crystal_eV": {"r²SCAN": 1.18, "PBEsol": 1.07, "RPBE": 1.12}, "easiest_direction_less_the_perfect_crystal_eV": {"r²SCAN": -2.08, "PBEsol": -2.0, "RPBE": -1.89}, "agreement": "The methods agree on the sign. In r²SCAN, PBEsol and RPBE the migration barrier is lower along the boundary. They span 0.19 eV, or 9% of the largest.", "with_the_segregation_energy_counted": {"about": "That difference plus the segregation energy is the change in the activation energy of the flux that this defect carries, while it's dilute and in equilibrium with the perfect crystal. A strongly bound one soon fills its sites, and then gains less. Another defect may carry more.", "easiest_direction_less_the_perfect_crystal_eV": {"r²SCAN": -3.47, "PBEsol": -3.29, "RPBE": -3.0}, "agreement": "The methods agree on the sign. In r²SCAN, PBEsol and RPBE that flux has a lower activation energy along the boundary. They span 0.47 eV, or 14% of the largest."}, "log10_rates": {"about": "The common logarithm of (kT/h) exp(−E/kT), per second, with that migration barrier as E. The prefactor is assumed, and entropies and correlation are left out, so it may be off by a few powers of ten. It's for a defect that is already there.", "at_100_C": {"easiest direction": {"r²SCAN": -21.8, "PBEsol": -19.0, "RPBE": -17.2, "spread": 4.6}, "perfect crystal": {"r²SCAN": -49.9, "PBEsol": -46.0, "RPBE": -42.8, "spread": 7.1}}, "at_400_C": {"easiest direction": {"r²SCAN": -6.1, "PBEsol": -4.5, "RPBE": -3.5, "spread": 2.6}, "perfect crystal": {"r²SCAN": -21.7, "PBEsol": -19.5, "RPBE": -17.7, "spread": 4.0}}}}, "structures": {"of": "S in place of Ir, with one Ir vacancy, at the boundary, relaxed in r²SCAN", "cell_A": [[8.9808, 0.0, 0.0], [0.0, 9.4666, 0.0], [0.0, 0.0, 25.6128]], "boundary_at_z_A": 12.81, "symbols": "Al Al Al Al Al Al Al Al Al Al Al Al Al Al Al Ir Ir Ir Ir Ir Ir Ir Ir Ir Al Al Al Al Al Al Al Al Al Al Al Al Al Al Al Al Al Al Al Al Al Al Al Al Al Al Al Al Al Al Al Al Al Al Al Al Al Al Al Al Al Al Al Al Al Al Al Al Al Al Al Al Al Al Al Al Al Al Al Al Al Al Al Ir Ir Ir Ir Ir Ir Ir Ir Ir Ir Ir Ir Ir Ir Ir Ir Ir Ir Ir Ir Ir Ir Ir Ir Ir Ir Ir Ir Ir Ir Ir Ir Ir Ir Ir Ir Ir Ir Ir Ir Ir Ir Ir Ir Ir Ir Ir Ir Ir Ir Ir Ir Ir Ir Ir Ir Ir Ir Ir Ir Ir Ir Ir Ir Ir Ir Ir S", "lowest_form_A": [[1.5, 4.19, 0.0], [1.5, 1.36, 1.3], [1.5, 7.98, 1.96], [1.5, 7.98, 23.66], [1.5, 1.36, 24.31], [4.49, 4.19, 0.0], [4.49, 1.36, 1.3], [4.49, 7.98, 1.96], [4.49, 7.98, 23.66], [4.49, 1.36, 24.31], [7.48, 4.19, 0.0], [7.48, 1.36, 1.3], [7.48, 7.98, 1.96], [7.48, 7.98, 23.66], [7.48, 1.36, 24.31], [0.0, 9.08, 0.0], [0.0, 6.04, 1.29], [0.0, 6.04, 24.32], [2.99, 9.08, 0.0], [2.99, 6.04, 1.29], [2.99, 6.04, 24.32], [5.99, 9.08, 0.0], [5.99, 6.04, 1.29], [5.99, 6.04, 24.32], [1.5, 5.19, 3.1], [1.5, 2.37, 4.0], [1.5, 8.97, 4.99], [1.5, 6.17, 5.94], [1.5, 3.33, 6.92], [1.5, 0.55, 7.82], [1.5, 7.15, 8.81], [1.5, 4.3, 9.88], [1.5, 1.47, 10.8], [1.5, 8.15, 11.48], [1.5, 5.58, 12.74], [1.5, 8.1, 14.11], [1.5, 1.38, 14.79], [1.5, 4.27, 15.83], [1.5, 7.08, 16.79], [1.5, 0.49, 17.77], [1.5, 3.29, 18.7], [1.5, 6.14, 19.68], [1.5, 8.95, 20.62], [1.5, 2.35, 21.6], [1.5, 5.18, 22.52], [4.49, 5.19, 3.1], [4.49, 2.37, 4.0], [4.49, 8.97, 4.99], [4.49, 6.17, 5.95], [4.49, 3.33, 6.92], [4.49, 0.56, 7.83], [4.5, 7.13, 8.81], [4.42, 4.29, 9.83], [4.49, 1.53, 10.85], [4.5, 8.12, 11.49], [4.44, 5.29, 12.78], [4.52, 8.08, 14.09], [4.51, 1.46, 14.75], [4.48, 4.27, 15.85], [4.49, 7.07, 16.79], [4.5, 0.49, 17.78], [4.49, 3.3, 18.71], [4.49, 6.14, 19.68], [4.49, 8.95, 20.62], [4.49, 2.35, 21.61], [4.49, 5.18, 22.52], [7.48, 5.19, 3.1], [7.48, 2.37, 4.0], [7.48, 8.97, 4.99], [7.48, 6.17, 5.95], [7.49, 3.33, 6.92], [7.49, 0.56, 7.83], [7.47, 7.12, 8.81], [7.56, 4.29, 9.83], [7.49, 1.53, 10.85], [7.47, 8.12, 11.49], [7.54, 5.28, 12.78], [7.46, 8.09, 14.09], [7.46, 1.46, 14.75], [7.5, 4.27, 15.85], [7.48, 7.07, 16.79], [7.48, 0.49, 17.78], [7.48, 3.3, 18.71], [7.48, 6.14, 19.68], [7.48, 8.95, 20.62], [7.48, 2.35, 21.61], [7.48, 5.18, 22.52], [0.0, 3.27, 2.1], [0.0, 0.4, 3.08], [0.0, 7.1, 4.07], [0.0, 4.26, 5.01], [0.0, 1.43, 5.91], [0.0, 8.09, 6.92], [0.01, 5.24, 7.85], [0.01, 2.43, 8.84], [-0.01, 9.13, 9.73], [-0.01, 6.24, 10.7], [-0.02, 0.31, 12.84], [0.04, 3.29, 14.01], [0.01, 6.18, 14.86], [-0.01, 9.03, 15.88], [-0.01, 2.36, 16.81], [0.0, 5.2, 17.77], [0.0, 8.04, 18.7], [0.0, 1.4, 19.68], [0.0, 4.23, 20.6], [0.0, 7.08, 21.55], [0.0, 0.39, 22.52], [0.0, 3.26, 23.51], [3.0, 3.27, 2.1], [2.99, 0.4, 3.08], [2.99, 7.1, 4.07], [2.99, 4.26, 5.01], [2.99, 1.43, 5.91], [3.0, 8.09, 6.92], [2.99, 5.24, 7.85], [2.99, 2.43, 8.84], [3.0, 9.13, 9.73], [3.0, 6.24, 10.69], [3.02, 0.31, 12.84], [2.96, 3.29, 14.01], [2.99, 6.18, 14.86], [3.01, 9.04, 15.88], [3.0, 2.36, 16.81], [2.99, 5.2, 17.77], [2.99, 8.04, 18.7], [2.99, 1.4, 19.68], [2.99, 4.23, 20.6], [2.99, 7.08, 21.55], [2.99, 0.39, 22.52], [2.99, 3.26, 23.51], [5.99, 3.27, 2.1], [5.99, 0.4, 3.09], [5.99, 7.1, 4.06], [5.99, 4.26, 5.01], [5.99, 1.43, 5.91], [5.99, 8.08, 6.91], [5.99, 5.23, 7.85], [5.99, 2.41, 8.78], [5.99, 9.09, 9.72], [5.99, 6.2, 10.73], [5.99, 3.41, 11.52], [5.99, 0.42, 12.78], [5.99, 3.41, 14.04], [5.99, 6.18, 14.88], [5.99, 9.05, 15.89], [5.99, 2.36, 16.83], [5.99, 5.2, 17.78], [5.99, 8.04, 18.7], [5.99, 1.4, 19.7], [5.99, 4.23, 20.61], [5.99, 7.08, 21.55], [5.99, 0.39, 22.52], [5.99, 3.26, 23.51], [1.5, 3.3, 12.19]], "top_of_the_easiest_route_A": [[1.5, 4.19, 0.0], [1.5, 1.36, 1.3], [1.5, 7.98, 1.96], [1.5, 7.98, 23.66], [1.5, 1.36, 24.31], [4.49, 4.19, 0.0], [4.49, 1.36, 1.3], [4.49, 7.98, 1.96], [4.49, 7.98, 23.66], [4.49, 1.36, 24.31], [7.48, 4.19, 0.0], [7.48, 1.36, 1.3], [7.48, 7.98, 1.96], [7.48, 7.98, 23.66], [7.48, 1.36, 24.31], [0.0, 9.08, 0.0], [0.0, 6.04, 1.29], [0.0, 6.04, 24.32], [2.99, 9.08, 0.0], [2.99, 6.04, 1.29], [2.99, 6.04, 24.32], [5.99, 9.08, 0.0], [5.99, 6.04, 1.29], [5.99, 6.04, 24.32], [1.49, 5.17, 3.09], [1.49, 2.35, 4.0], [1.49, 8.94, 4.99], [1.49, 6.14, 5.94], [1.48, 3.29, 6.91], [1.48, 0.49, 7.83], [1.48, 7.08, 8.8], [1.41, 4.2, 9.92], [1.48, 1.48, 10.86], [1.48, 8.07, 11.48], [1.71, 5.56, 12.71], [1.52, 8.16, 14.09], [1.59, 1.66, 14.64], [1.59, 4.33, 15.94], [1.52, 7.17, 16.81], [1.5, 0.55, 17.77], [1.52, 3.33, 18.71], [1.51, 6.18, 19.69], [1.5, 8.98, 20.62], [1.5, 2.38, 21.61], [1.5, 5.19, 22.52], [4.49, 5.17, 3.09], [4.48, 2.35, 4.0], [4.48, 8.94, 4.99], [4.48, 6.13, 5.94], [4.47, 3.3, 6.91], [4.47, 0.49, 7.83], [4.48, 7.06, 8.79], [4.42, 4.23, 9.8], [4.43, 1.47, 10.87], [4.46, 8.04, 11.5], [4.51, 5.2, 12.86], [4.46, 8.12, 14.11], [4.44, 1.58, 14.66], [4.43, 4.29, 15.78], [4.49, 7.14, 16.79], [4.51, 0.55, 17.78], [4.51, 3.34, 18.7], [4.51, 6.18, 19.68], [4.5, 8.98, 20.62], [4.5, 2.38, 21.61], [4.5, 5.19, 22.52], [7.48, 5.17, 3.09], [7.48, 2.35, 4.0], [7.48, 8.94, 4.99], [7.47, 6.13, 5.94], [7.48, 3.29, 6.91], [7.47, 0.49, 7.82], [7.47, 7.08, 8.8], [7.53, 4.24, 9.8], [7.44, 1.42, 10.68], [7.44, 8.04, 11.48], [7.57, 5.44, 12.8], [7.46, 8.11, 14.11], [7.46, 1.46, 14.87], [7.59, 4.34, 15.83], [7.49, 7.16, 16.8], [7.5, 0.55, 17.77], [7.5, 3.34, 18.69], [7.49, 6.18, 19.68], [7.49, 8.98, 20.62], [7.49, 2.38, 21.61], [7.49, 5.19, 22.52], [-0.0, 3.26, 2.1], [-0.0, 0.38, 3.08], [-0.01, 7.08, 4.06], [-0.01, 4.23, 5.01], [-0.01, 1.39, 5.9], [-0.01, 8.04, 6.91], [-0.01, 5.19, 7.84], [-0.01, 2.37, 8.81], [-0.02, 9.07, 9.72], [-0.04, 6.17, 10.66], [-0.04, 0.18, 12.72], [0.52, 3.87, 13.82], [0.02, 6.31, 14.96], [0.01, 9.15, 15.84], [0.03, 2.43, 16.77], [0.02, 5.25, 17.8], [0.01, 8.09, 18.7], [0.01, 1.44, 19.7], [0.01, 4.26, 20.61], [0.01, 7.1, 21.56], [0.0, 0.4, 22.53], [0.0, 3.27, 23.52], [2.99, 3.26, 2.1], [2.99, 0.39, 3.09], [2.99, 7.08, 4.06], [2.98, 4.23, 5.0], [2.98, 1.4, 5.92], [2.98, 8.04, 6.9], [2.97, 5.18, 7.85], [2.97, 2.35, 8.81], [2.98, 9.03, 9.72], [2.98, 6.17, 10.68], [2.9, 3.37, 11.71], [2.96, 0.42, 12.78], [2.99, 6.23, 14.91], [3.0, 9.15, 15.87], [3.03, 2.42, 16.8], [3.03, 5.26, 17.79], [3.01, 8.1, 18.7], [3.0, 1.44, 19.7], [3.01, 4.26, 20.6], [3.0, 7.11, 21.56], [3.0, 0.4, 22.53], [3.0, 3.27, 23.51], [5.98, 3.26, 2.1], [5.98, 0.39, 3.09], [5.98, 7.08, 4.06], [5.98, 4.23, 5.01], [5.97, 1.4, 5.92], [5.97, 8.04, 6.91], [5.97, 5.18, 7.84], [5.96, 2.36, 8.77], [5.95, 9.03, 9.72], [5.97, 6.14, 10.72], [5.98, 3.34, 11.52], [5.9, 0.24, 12.75], [6.04, 3.44, 14.11], [5.99, 6.21, 14.9], [5.97, 9.11, 15.87], [6.01, 2.43, 16.82], [6.0, 5.25, 17.76], [6.0, 8.09, 18.69], [6.0, 1.44, 19.69], [6.0, 4.26, 20.6], [6.0, 7.11, 21.55], [5.99, 0.41, 22.52], [5.99, 3.27, 23.52], [-0.9, 2.48, 12.79]]}, "notes_on_the_results": {"doubts": ["For S in place of Ir, with one Ir vacancy, at the boundary: its route along [1-30] passes a form with an atom on another element's site, and such routes weren't sought systematically.", "In the perfect crystal a lone Ir vacancy's lowest route passes through antisites in r²SCAN. Those weren't sought systematically beside the guest, so the guest's barrier may be too high, and its values don't compare with that vacancy's."]}, "run_times": ["search for forms and paths on the learned potential PET-MAD (155 atoms): 5,593 s on 16 vCPUs (AMD EPYC).", "r²SCAN relaxations of forms, paths and saddles in the DFT code, 23 runs (155 atoms): 24 to 176 s each on one H100.", "force constants on the learned potential PET-MAD, from which DFT's optimiser starts, 19 runs (155 atoms): 42 to 219 s each on 8 vCPUs (AMD EPYC, Intel Xeon).", "search for forms and paths on the learned potential PET-MAD, 20 runs (127 to 155 atoms): 3 to 3,180 s each on 8 vCPUs (AMD EPYC, Intel Xeon).", "r²SCAN single point, with a search for lower electronic states, in the DFT code, 15 runs (127 to 432 atoms): 35 to 97 s each on one H100.", "PBEsol stresses of the perfect crystal, for its lattice, in the DFT code (2 atoms): 8 s on 16 vCPUs (AMD EPYC).", "PBEsol single point, with a search for lower electronic states, in the DFT code, 5 runs (127 to 155 atoms): 17 to 24 s each on one H100.", "RPBE stresses of the perfect crystal, for its lattice, in the DFT code (2 atoms): 8 s on 16 vCPUs (AMD EPYC).", "RPBE single point, with a search for lower electronic states, in the DFT code, 5 runs (127 to 155 atoms): 18 to 29 s each on one H100.", "r²SCAN single point, with a search for lower electronic states, in the DFT code, 2 runs (128 to 156 atoms): 322 to 903 s each on 16 vCPUs (AMD EPYC).", "PBEsol single point, with a search for lower electronic states, in the DFT code (156 atoms): 20 s on one H200.", "RPBE single point, with a search for lower electronic states, in the DFT code (156 atoms): 16 s on one H200.", "r²SCAN relaxations of forms, paths and saddles in the DFT code, 10 runs (127 atoms): 147 to 1,429 s each on 8 vCPUs (AMD EPYC 9755).", "PBEsol single point, with a search for lower electronic states, in the DFT code (128 atoms): 93 s on 16 vCPUs (AMD EPYC).", "RPBE single point, with a search for lower electronic states, in the DFT code (128 atoms): 83 s on 16 vCPUs (AMD EPYC).", "r²SCAN relaxation (127 atoms): 166 s on 8 vCPUs (AMD EPYC 9755).", "r²SCAN relaxation (431 atoms): 25 s on one H100."]}